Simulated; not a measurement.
{"title": "Si (adatom) + Ga (top layer) → Si (top layer) + Ga (adatom), on GaSb(110)", "sort": "incorporation of an adatom", "process": "epitaxy on GaSb from the vapour, or its doping, pretreatment or contamination", "equation": "Si (adatom) + Ga (top layer) → Si (top layer) + Ga (adatom)", "surface": "GaSb(110): unreconstructed, and the face of cleavage rather than the usual one of growth. It is clean.", "series": [{"series": "incorporation of an adatom, as the crystal changes (dopant: Si; its sublattice: cation sites; face: (110); cover: none)", "what_changes": "the crystal", "here": "GaSb"}, {"series": "incorporation of an adatom, as the dopant changes (its sublattice: cation sites; crystal: GaSb; face: (110); cover: none)", "what_changes": "the dopant", "here": "Si"}], "method": {"slab": "The slab has 5 atomic layers, and was built at the bulk's r²SCAN+rVV10 lattice constants. Its lowest layer is held, as is the underside's ending of H. The top's reconstruction and cover were chosen, and weren't tested against others. For this record DFT relaxed all but the 24 held atoms of the slab's 73 (Ga₃₀SiSb₃₀H₁₂), in a periodic cell of 12.95 by 12.21 Å at 90° (1.58 nm²) that is 25 Å high.", "dft": "Plane-wave PAW DFT in our DFT code, with a cutoff of 510 eV (around which the plane waves fade out), a 2×2 mesh of k-points shifted from Γ by 0.5 and 0.5 of a step, Gaussian smearing of 0.02 eV and a dipole correction. Structures were converged on r²SCAN+rVV10's own forces, to 0.03 eV/Å unless a doubt says otherwise, by our optimiser, in which a learned potential only chooses the next point. Each energy is then a single point with a search for lower electronic states, magnetic ones included. The values in HSE06-D3(BJ), rev-vdW-DF2, RPBE and ωB97M-V are such single points on r²SCAN+rVV10's structures, and not those methods' own minima or saddles. RPBE has no dispersion term, so can put a state that dispersion binds, as it does a large adsorbed molecule, far too high.", "search": "Where a state's sites or forms were searched, that was done with the potential PET-MAD (PET-MAD-S 1.6, learned from r²SCAN without spin), with D3(BJ) added. DFT relaxed the lowest few, and its lowest is given, passing over any that were seen to have split or swapped atoms. A lower form may exist."}, "known_errors": ["This sort of energy hasn't been checked against measurements.", "On our structures, mostly of non-metals, VASP's single points repeated 133 of r²SCAN+rVV10's barriers to 0.008 eV on average (1% of their mean size), and 159 reaction energies to 0.012 eV (1%). A finer k-mesh moved such values by under 0.01 eV on average (under 1%), and by 0.17 eV at most.", "Energies are electronic ones, extrapolated to no smearing, with no zero-point, thermal or entropy terms and no spin–orbit coupling. They hold for this slab and coverage, and the slab's size wasn't varied for this case."], "values": [{"quantity": "incorporation energy", "definition": "The change in energy as an adatom of Si and one Ga atom of the top layer swap roles, which is negative where that is favoured. Each adatom is in the lowest place that was found near the site, other than those in which it enters the lattice, which can be lower. No path between the two was calculated.", "eV": {"r²SCAN+rVV10": -0.68, "HSE06-D3(BJ)": -0.71, "rev-vdW-DF2": -0.77, "RPBE": -0.81}, "agreement": "The slab's 3 methods with dispersion agree on the sign, and span 0.09 eV, or 13% of r²SCAN+rVV10's value. RPBE, without dispersion, has the same sign as r²SCAN+rVV10."}], "states": {"about": "All of these are r²SCAN+rVV10's, unless a key names another method. An atom's number is its place in the cell, and a bonded neighbour is any atom within about 1.3 times the sum of the covalent radii, which at a saddle can be a mere contact. A slab's gap and edges are those of the whole thin slab at its k-points, surface states and underside included, so they aren't the material's own. Those points omit Γ, so they can overstate even the slab's gap, and serve only to compare states. The dipole is the whole cell's, and is positive where its positive end is on top.", "each": [{"state": "Si as an adatom", "formula": "Ga₃₀SiSb₃₀H₁₂", "forms_relaxed_by_dft": 3, "bonded_neighbours_Å": {"Si73": "Ga9 2.47, Ga8 2.48, Sb5 2.73", "Ga8": "Si73 2.48, Sb4 2.65, Sb20 2.66, Sb5 2.73"}, "bader_charges_e": {"Si73": 0.01, "Ga8": 0.26}, "gap_eV": {"r²SCAN+rVV10": 0.85, "HSE06-D3(BJ)": 1.19}, "band_edges_from_the_vacuum_eV": {"r²SCAN+rVV10": {"highest_filled": -5.03, "lowest_empty": -4.17}, "HSE06-D3(BJ)": {"highest_filled": -5.15, "lowest_empty": -3.96}}, "dipole_e_Å": 0.05, "positions_Å": "Sb4 2.23 4.36 16.37; Sb5 6.47 4.05 16.11; Ga8 4.39 5.80 15.85; Ga9 8.56 5.80 15.85; Sb20 4.34 7.53 13.83; Si73 6.48 6.68 16.86"}, {"state": "Si in the top layer, and the Ga atom that it displaced as an adatom nearby", "formula": "Ga₃₀SiSb₃₀H₁₂", "forms_relaxed_by_dft": 8, "bonded_neighbours_Å": {"Ga73": "Si8 2.58, Ga7 2.70, Sb10 3.13, Sb4 3.20", "Si8": "Ga73 2.58, Sb20 2.60, Sb4 2.61, Sb5 2.67"}, "bader_charges_e": {"Ga73": 0.28, "Si8": -0.03}, "gap_eV": {"r²SCAN+rVV10": 1.33, "HSE06-D3(BJ)": 1.64}, "band_edges_from_the_vacuum_eV": {"r²SCAN+rVV10": {"highest_filled": -4.97, "lowest_empty": -3.64}, "HSE06-D3(BJ)": {"highest_filled": -5.08, "lowest_empty": -3.44}}, "dipole_e_Å": 0.09, "positions_Å": "Sb4 2.29 4.20 16.11; Sb5 6.29 4.50 16.34; Ga7 0.13 5.78 15.86; Si8 4.14 6.03 15.95; Sb10 2.18 10.34 16.18; Sb20 4.29 7.48 13.80; Ga73 2.10 7.29 16.91"}]}, "run_times": ["relaxations with the learned potential PET-MAD and D3(BJ), 2 runs (73 atoms): 61 to 66 s each on 8 vCPUs (AMD EPYC).", "r²SCAN+rVV10 relaxation in our DFT code, with the learned potential PET-MAD choosing the steps, 11 runs (73 atoms): 117 to 372 s each on 16 vCPUs (AMD EPYC, Intel Xeon).", "r²SCAN+rVV10 single point in our DFT code, with a search for lower electronic states, 11 runs (73 atoms): 105 to 335 s each on 16 vCPUs (AMD EPYC, Intel Xeon).", "rev-vdW-DF2 single point in our DFT code, with a search for lower electronic states, 2 runs (73 atoms): 152 to 230 s each on 16 vCPUs (Intel Xeon).", "RPBE single point in our DFT code, with a search for lower electronic states, 2 runs (73 atoms): 84 to 139 s each on 16 vCPUs (AMD EPYC, Intel Xeon).", "HSE06-D3(BJ) single point in our DFT code, with a search for lower electronic states (73 atoms): 25 s on one H100.", "HSE06-D3(BJ) single point in our DFT code, with a search for lower electronic states (73 atoms): 2,132 s on 16 vCPUs (Intel Xeon).", "ωB97M-V single point in our DFT code, with a search for lower electronic states (73 atoms): 4,391 s on 16 vCPUs (Intel Xeon)."]}